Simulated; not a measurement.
{"property": "binding of a point defect to a dislocation", "host": "Ta", "host_structure": "bcc", "dislocation": "⟨100⟩ edge dislocation", "burgers_vector": "⟨100⟩, 3.28 Å long", "line": "⟨011⟩", "glide_plane": "{011}", "defect": "Ar in place of Ta", "series": ["Substitutes for Ta, and its vacancy, at the ⟨100⟩ edge dislocation in Ta, by defect", "Ar in place of Ta at the dislocations of Ta, by dislocation", "Substitutional Ar at the ⟨100⟩ edge dislocation in bcc elements, by host"], "definition": "The defect's energy in the perfect crystal less that at its best place found at the core, each over the same cell without it, so that a positive value means attraction. The defect is defined by the atoms added and removed, and may take any shape.", "cell": "A periodic cell of 408 atoms, 9.3 Å long along the line, has two straight dislocations of opposite sign. Each lies 19 Å from the nearest other, and the cell was strained to cancel its mean normal stresses across the line, which leaves shear stresses of up to 0.1 GPa. One dislocation takes the defect.", "method": "Plane-wave PAW DFT in our DFT code, at 0 K, with no vibrations or spin–orbit coupling. Every run has a cutoff of 330 eV (the middle of its fade, and below the program's default for many elements), with our DFT code's larger frozen core for Ta, and Gaussian smearing of 0.25 eV. PBEsol relaxed the structures, at its own lattice. The values in r²SCAN and RPBE are single points on those, scaled to each one's own volume. Each supercell's energy follows our DFT code's search for lower electronic states, magnetic ones included. The reference is a perfect supercell of 252 atoms with the same length along the line. Forces are under 0.02 eV/Å, with the atoms over 11 Å across the line from the defect held, on a 1×1×2 k-mesh that is shifted by a quarter step. Half-shifted meshes of 2×2×7 and 3×3×7 in the two cells, run from the same moments with no new search, change PBEsol's binding by +0.00 eV, which is added to each method's value. They also decide between places within 0.08 eV.", "search": "At the core the learned potential PET-MAD made 47 relaxations, from unlike sites and from random leaps. DFT relaxed 4 structures: the lowest of those and some sites picked for their strain or bonding. The perfect crystal was searched likewise, with 1 in DFT.", "known_errors": "This kind of calculation narrowly missed its check against measurements. r²SCAN gave 9 of 13 bindings within a factor of 1.5 (median error 18%), while H in Al, N in Fe, O in Ta and Ag in Al were 36 to 70% too weak. Differences between like cases had 13 of 16 signs right, but a median error of 53%, where 50% was allowed. That covers only the hosts Al, Fe, Ni, Cu, Ag, Ta and W. In a test with embedded-atom potentials, this cell bound a vacancy 25% more strongly in W and 1% more strongly in Fe than a cell over twice as wide. In 5 DFT repeats, a line at least half as long again changed the binding by 0.015 eV (3%) on average. In 11 random cases, a search twice as wide and from another seed changed none by over 0.03 eV (3%). On nine bindings in Al, Cu, Mo and W, eight of them in smaller cells, r²SCAN in VASP differed by 0.012 eV (2%) on average, and by at most 0.035 eV (9%). On 27 in Al, Nb and Ta it differed by 0.029 eV (4%) on average, and most for Fe, whose moments differed too: by 0.12 eV (14%) in Ta, and by 0.23 eV in Nb, where our DFT code found no binding. In 58 tests of r²SCAN, PBEsol and RPBE on small cells, these settings gave forces within 0.5% of those at 600 eV with the default cores.", "binding_energy_eV": {"PBEsol": 2.15, "r²SCAN": 2.29, "RPBE": 2.27}, "agreement": "All find attraction. They span 0.14 eV, or 6% of their mean size.", "by_place": {"about": "PBEsol's binding at each unlike place that it relaxed, on the relaxations' mesh, plus the finer meshes' change of the best place's binding. So the other rows can be 0.1 eV off.", "columns": ["x from the core's middle (Å)", "y", "the clean site's volume (% over the crystal's)", "nearest atoms", "binding (eV)"], "rows": [[0.4, 1.8, 23.6, "9 Ta at 2.72–3.39 Å", 2.15], [-0.2, -0.3, -9.6, "6 Ta at 2.45–2.97 Å", 1.52], [-13.6, 0.3, 0.0, "8 Ta at 2.61–3.24 Å", -0.02, "between the dislocations"]]}, "structures_in_PBEsol": {"about": "Of the main states. Atoms are given in Å from the guest, with z along the line, and at the core y normal to {011}. The crystal's nearest neighbours are 2.84 Å apart. A Löwdin charge depends on its basis, and suits only a comparison of the two places.", "clean_core": {"atoms_unlike_the_crystal's_by_common_neighbour_analysis_in_4.64_ang_of_line": {"other": 10}}, "at_the_core": {"ang_from_the_core's_middle": 1.9, "side": "away from the extra half-plane (stretched)", "clean_site's_Voronoi_volume_percent_over_the_crystal's": 23.6, "nearest_atoms": "9 Ta at 2.72–3.39 Å", "ang_off_its_site": 0.44, "host_atoms_that_moved_over_0.3_bonds": 0, "Lowdin_charge_e": 0.36, "moment_added_to_the_cell_muB": 0.0, "atoms": ["Ar 0.00 0.00 0.00", "Ta -1.92 1.93 0.00", "Ta 0.01 -2.77 0.00", "Ta 2.00 1.97 0.00", "Ta 0.07 1.85 2.38", "Ta 0.07 1.85 -2.38", "Ta 2.41 -0.16 2.32", "Ta 2.41 -0.16 -2.33", "Ta -2.31 -0.18 -2.48", "Ta -2.31 -0.18 2.48", "Ta 2.86 -2.51 0.00", "Ta -2.89 -2.53 0.00", "Ta 1.40 -2.70 2.36", "Ta 1.40 -2.70 -2.36", "Ta -1.43 -2.78 2.31", "Ta -1.43 -2.78 -2.31", "Ta -4.03 -0.06 0.00", "Ta 0.04 4.04 0.00", "Ta 4.12 -0.06 0.00"]}, "in_the_perfect_crystal": {"nearest_atoms": "9 Ta at 2.62–3.24 Å", "ang_off_its_site": 0.64, "host_atoms_that_moved_over_0.3_bonds": 0, "Lowdin_charge_e": 0.54, "moment_added_to_the_cell_muB": 0.0, "atoms": ["Ar 0.00 0.00 0.00", "Ta -1.71 1.93 0.49", "Ta 1.71 -0.49 -1.92", "Ta -1.71 -0.49 -1.93", "Ta 1.71 1.92 0.49", "Ta 0.00 1.94 -1.93", "Ta -1.62 -0.47 2.77", "Ta -1.63 -2.76 0.46", "Ta 1.62 -0.47 2.77", "Ta 1.63 -2.77 0.46", "Ta 0.00 1.92 2.83", "Ta -3.36 -0.46 0.46", "Ta 0.00 -2.84 -1.91", "Ta 3.36 -0.46 0.46", "Ta 0.00 -2.82 2.81", "Ta 0.00 4.19 0.46", "Ta -3.28 1.87 -1.87", "Ta 3.29 1.86 -1.86", "Ta 0.00 -0.46 -4.20"]}}, "run_times": ["PBEsol relaxation of the host alone in the dipole's cell, with a search for lower electronic states, in our DFT code (408 atoms): 94 s on one H100.", "a search of a defect's sites and shapes, with the learned potential PET-MAD, 2 runs (252 to 408 atoms): 101 to 188 s each on 16 vCPUs (Intel Xeon).", "PBEsol relaxation of the defect in the dipole's cell, with a search for lower electronic states, in our DFT code, 4 runs (408 atoms): 80 to 95 s each on one H100.", "PBEsol single point of the host alone in the dipole's cell, on a finer mesh, in our DFT code (408 atoms): 31 s on one H100.", "PBEsol single point of the defect in the dipole's cell, on a finer mesh, in our DFT code (408 atoms): 30 s on one H100.", "r²SCAN single point of the defect in the dipole's cell, with a search for lower electronic states, in our DFT code (408 atoms): 125 s on one H100.", "r²SCAN single point of the host alone in the dipole's cell, with a search for lower electronic states, in our DFT code (408 atoms): 131 s on one H100.", "RPBE single point of the defect in the dipole's cell, with a search for lower electronic states, in our DFT code (408 atoms): 65 s on one H100.", "RPBE single point of the host alone in the dipole's cell, with a search for lower electronic states, in our DFT code (408 atoms): 87 s on one H100.", "PBEsol relaxation of the host alone in the perfect supercell, with a search for lower electronic states, in our DFT code (252 atoms): 33 s on one H100.", "PBEsol relaxation of the defect in the perfect supercell, with a search for lower electronic states, in our DFT code (252 atoms): 35 s on one H100.", "PBEsol single point of the host alone in the perfect supercell, on a finer mesh, in our DFT code (252 atoms): 27 s on one H100.", "PBEsol single point of the defect in the perfect supercell, on a finer mesh, in our DFT code (252 atoms): 25 s on one H100.", "r²SCAN single point of the defect in the perfect supercell, with a search for lower electronic states, in our DFT code (252 atoms): 54 s on one H100.", "r²SCAN single point of the host alone in the perfect supercell, with a search for lower electronic states, in our DFT code (252 atoms): 57 s on one H100.", "RPBE single point of the defect in the perfect supercell, with a search for lower electronic states, in our DFT code (252 atoms): 31 s on one H100.", "RPBE single point of the host alone in the perfect supercell, with a search for lower electronic states, in our DFT code (252 atoms): 38 s on one H100."]}